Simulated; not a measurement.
{"reaction": "NbI5 + SiCl3 → NbI4 + SiCl3I", "what": "Abstraction in the gas: SiCl3 takes I from Nb.", "about": "One reaction of two uncharged molecules in the gas. The first is a precursor for atomic layer or chemical vapour deposition, a fragment of one or the product of its earlier exchanges, and the other a co-reactant, etchant, by-product or radical that it may meet. Such reactions run where doses overlap, and are only analogues of those on a surface. The reaction was listed by rule, so the same pair may react faster in another way, and its molecules may never have been made. Each is taken as a monomer, though some, such as BH3 and many of Al's, dimerise. Formulas show which atoms are joined, and no multiple bonds.", "method": {"program": "PySCF 2.15.1, in Gaussian basis sets with density fitting. Elements beyond Kr have scalar-relativistic core potentials, and lighter ones no relativity.", "search": "The learned potential OrbMol-v2 searched each molecule's shapes, conformers and spins. It sought the path from random guesses with the bonds half made, and by drawing the free molecules together, and followed each saddle down on both sides. Isomers of one complex are taken to interconvert freely.", "structures": "The lowest few forms of each molecule and the lowest path's saddles were relaxed in ωB97X-D3(BJ), in def2-TZVP with def2-SVP on C and H. So were that path's intermediates, and the reactants' complex and the deepest one where the potential binds them by over 34 kJ/mol, in one whole spin. That functional also gave the harmonic vibrations (by finite differences), the dipoles, the Mayer bond orders and the Hirshfeld charges, whose free atoms are spherical, spin-restricted Hartree–Fock ones.", "energies": "Single points on those structures in def2-TZVPD, with no counterpoise correction. ωB97M-V is the main method, and each molecule has the spin that is lowest in it. Open shells are unrestricted, and so is a singlet saddle, pair's complex or molecule with a partly filled d shell, where ωB97X-D3(BJ) finds that lower. Those states were tested for stability only in that functional, from which the others start. The d⁰ molecules of Cr, Ru and Os were tested too, unless a doubt says otherwise, but are taken as open shells only where all four functionals prefer that by 8 kJ/mol or more, since exact exchange favours it. Other singlet molecules are restricted and untested. r²SCAN has no exact exchange, and usually puts barriers too low. Spin–orbit coupling is left out, but for the levels of free O, OH and halogen atoms, which are from separate first-order PBE0 runs in our DFT code.", "CCSD(T)": "On restricted Hartree–Fock orbitals with a frozen core, in def2-TZVPP, plus MP2's change on going to def2-QZVPP. It isn't extrapolated to a complete basis. Transition metals' outer s and p shells, and the d shells of Ga to Br and In to I, are correlated in these valence bases with no counterpoise correction, which overbinds their saddles and complexes (by up to 26 kJ/mol, or 39%, in a few tests in MP2).", "thermal_terms": "Ideal gases at 1 bar, of rigid rotors with unscaled harmonic vibrations, each in one conformer. The entropy of modes under about 100 cm⁻¹ is damped by Grimme's formula. All the methods share these terms.", "rates": "Transition-state theory from the free reactants over each saddle, with Eckart's tunnelling. That is in series with their meeting, as hard spheres 5 Å across, and with the products' parting, by detailed balance with such a meeting (or for a single product, with its falling apart at kT/h). They're forward rates, in the limit of high pressure, with any complex in a steady state. An error of 10 kJ/mol changes one eightfold at 300 °C. The shared entropies' error can be tenfold too, and isn't in the spread."}, "known_errors": ["Against measurements on small molecules, ωB97M-V missed three of our five marks. Its reaction enthalpies are off by 7 kJ/mol on average (8%) in 27 cases with no transition metal, which passed, and by 20 (24%) in 14 with one, which missed. Its 16 rates of abstraction are off threefold on average, which passed. Its 12 other rates are off twentyfold, and their changes between like cases by 106%, which missed. The worst are its only two of transition metals: Ti(NMe2)4 with NH3 is ten million times too slow, for no known reason, and Fe(CO)4 with H2, which changes spin, 20,000 times too fast. Its 20 activation energies are off by 7 kJ/mol (42%), which missed. In that order CCSD(T), which lacks that Ti case, is off by 6%, 16%, elevenfold, eightfold and 21%. Four more cases have no calculated rate. Nearly all the rates are of silanes and germanes, and none is of Mo, W, Ru, Rh or Ir, nor of an exchange between centres, a silylation, an addition to an oxo or a transfer of O.", "In 47 random cases with a rate, most of them small, a separate search from other random starts gave one over ten times higher in 1 (2%), by 300,000 times, and over ten times lower in 2.", "DFT refines only the potential's lowest saddle for a stage, unless that fails. "], "molecules": {"NbI5": {"spin": "singlet", "reacting_bonds": ["Nb–I 2.60 Å, order 1.27"], "charges_e": ["Nb +0.46"], "dipole_D": 0.14, "symmetry_number": 6}, "SiCl3": {"spin": "doublet", "dipole_D": 0.59, "symmetry_number": 3}, "NbI4": {"spin": "doublet", "charges_e": ["Nb +0.40"], "dipole_D": 0.01, "symmetry_number": 12}, "SiCl3I": {"spin": "singlet", "reacting_bonds": ["Si–I 2.39 Å, order 1.24"], "charges_e": ["Si +0.29"], "dipole_D": 0.48, "symmetry_number": 3}}, "reaction_enthalpy_at_298_K_kJ_mol": {"ωB97M-V": -209.2, "PW6B95-D3(BJ)": -163.6, "PBE0-D3(BJ)": -167.4, "r²SCAN-D4": -152.4, "CCSD(T)": -174.7, "range": "56.8 kJ/mol, 33% of their mean size", "signs": "agree"}, "of_which_zero_point_kJ_mol": 2.3, "reaction_entropy_at_298_K_J_mol_K": -6.3, "ωB97M-V_reaction_free_energy_at_1_bar_kJ_mol": {"100 °C": -206.9, "200 °C": -206.4, "300 °C": -205.8, "400 °C": -205.2}, "paths": [{"whole_spin": "doublet", "tries": 80, "path": "The lowest found. A lower one may exist.", "stages": [{"no_barrier": "On the potential the free reactants can fall together into the products' complex with no barrier. ωB97X-D3(BJ) single points at 20 places on that approach, from +9 to -203 kJ/mol over those molecules in their lowest spins, show none over 4 kJ/mol, though one between two of them wouldn't show, and that functional and basis tend to bind more than ωB97M-V does."}], "lowest_complexes_found": [{"what": "the reactants' complex", "enthalpy_over_the_free_reactants_at_298_K_kJ_mol": {"ωB97M-V": -20.9, "PW6B95-D3(BJ)": -28.7, "PBE0-D3(BJ)": -25.7, "r²SCAN-D4": -13.9, "range": "14.8 kJ/mol, 66% of their mean size", "signs": "agree"}, "entropy_at_298_K_J_mol_K": -155.6, "parting": ["Nb–I 2.64 Å, order 1.22"], "forming": ["Si–I 3.60 Å, order 0.06"], "charge_on_the_first_reactants_atoms_e": 0.12, "spin_on_them": 0.13}]}], "rates": {"no_saddle": "The methods enter only by the reaction's free energy, so their agreement says nothing of the rate's error.", "°C": [100, 200, 300, 400], "log10_rate_constant_cm3_per_molecule_and_s": {"hard spheres": [-9.7, -9.6, -9.6, -9.6]}, "ωB97M-V_log10_chance_per_collision": [0.0, 0.0, 0.0, 0.0], "ωB97M-V_limited_at_300_°C_by": "the reactants' meeting, so this is only a ceiling, and the need to line up can make the real rate far lower"}, "run_times": ["search over shapes, conformers and spins, with the learned potential OrbMol-v2, 4 runs (4 to 6 atoms): 12 to 17 s each on 4 vCPUs (AMD EPYC).", "ωB97X-D3(BJ) relaxations and vibrations, and single points in four functionals, in PySCF, 2 runs (5 to 6 atoms): 157 to 2,190 s each on 8 vCPUs (AMD EPYC).", "ωB97X-D3(BJ) relaxations and vibrations, and single points in four functionals, in PySCF (4 atoms): 217 s on 4 vCPUs (AMD EPYC).", "ωB97X-D3(BJ) relaxations and vibrations, and single points in four functionals, in PySCF (5 atoms): 2,119 s on 16 vCPUs (Intel Xeon).", "search for a reaction's path, with the learned potential OrbMol-v2 (10 atoms): 145 s on 16 vCPUs (AMD EPYC).", "ωB97X-D3(BJ) single points along a path, in PySCF (10 atoms): 13,001 s on 32 vCPUs (AMD EPYC).", "ωB97X-D3(BJ) relaxation of a complex, its vibrations, and single points in four functionals, in PySCF (10 atoms): 8,001 s on 32 vCPUs (Intel Xeon).", "CCSD(T) in a triple-zeta basis, and MP2 in that and a quadruple-zeta one, in PySCF, 2 runs (5 to 6 atoms): 2,899 to 5,202 s each on 32 vCPUs (AMD EPYC).", "CCSD(T) in a triple-zeta basis, and MP2 in that and a quadruple-zeta one, in PySCF, 2 runs (4 to 5 atoms): 302 to 537 s each on 8 vCPUs (AMD EPYC)."]}